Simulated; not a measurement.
{"property": "local vibrational modes of a defect", "host": "β-Si₃N₄", "formula": "Si3N4", "defect": "an interstitial C", "symbol": "C_i", "charge": "+3", "space_group_of_the_host": "P6_3/m", "series": ["Local modes of an interstitial atom in β-Si₃N₄", "Local modes of C_i in β-Si₃N₄, by charge", "Local modes of C_i(+3) across hosts"], "method": "Every value is calculated by DFT, and not measured, in the plane-wave PAW program VASP 6.6.1, and is in the meta-GGA r²SCAN unless it's under another method's name. The cell has 84 sites, on the lattice of r²SCAN in our DFT code, with one mean-value k-point, a cutoff of 500 eV and the PAW files C_GW_new, N_GW_new and Si. Its charge has a uniform background, and its forces no correction for that. Each run began with a rough one in PBEsol, from neutral atoms, whose mismatch in charge can set off a BRMIX warning there. The form and spin that it starts from were the lowest at this charge in HSE06, in a search of many sites, shapes and spins in our DFT code, in which this charge is stable for some Fermi levels. That leaves out states whose carrier spreads into the host's bands. Such a search misses a lower form in about 4% of cases. r²SCAN relaxed that start, and moved the light atom (C#1) by ±0.02 Å along three axes. The other force constants began as the perfect supercell's in r²SCAN, with guessed springs for new bonds. Those that a local mode needs were then calculated, by further moves along it, until at least 95% of it lay along calculated moves. That analysis is by our own code. To compare methods, the screened hybrid HSE06 and the GGAs PBEsol and RPBE were each set to relax the defect in that cell, and to move it there along the highest of those modes, up to three (only the highest of a degenerate set), allowing for a small change in their shape. All keep that one lattice. Each method's own would change its values. There is no dispersion term, spin–orbit coupling, temperature or zero-point expansion of the lattice.", "lab_check": "For modes of heavier atoms, r²SCAN passed a check against 45 measured lines in semiconductors, with none in an oxide. It found no mode for one. Its harmonic values of the rest were 2.0% off on average and 9% at worst, and its changes between defects in one host were 8% off, with the right sign in 269 of the 270 that were over 3%. HSE06 was about 2% off, and PBEsol and RPBE 3 to 4% too low. Over both H and heavier atoms, 45 isotope shifts were 4.6% off. Most of the measured lines were read in abstracts, reviews and tables, and no mode in a gap of the host's bands was among them.", "known_error": "In 95 defects in oxides, nitrides and other crystals with wide gaps, a cell of about twice this size changed local modes by 0.5% on average and 2.6% at most, but for one that relaxed otherwise. A 2×2×2 k-mesh changed those of about 120 defects by 0.2% on average and 3% at most. Harder PAW files at 950 eV changed 115 defects' modes by 0.5% on average and 7% at most. Moving every atom changed three defects' by at most 0.2%. A mode near a band's edge can count as local in one cell and not in another, and one can be missed if it's weakly localised, above all in a gap, or if it lies mostly on a displaced neighbour. Under 1,000 cm⁻¹ HSE06's values, which come from its forces, are now and then rough. ", "definitions": "A local mode here lies outside the perfect crystal's phonon bands (over 1% above their top, or in a gap and 2.5% clear of them), and has at least 30% of its kinetic energy on the light atoms and their neighbours. The defect's other atoms may have modes of their own, which are given apart, and only where they were calculated and lie over 2% above the bands. The point group is that of the atoms within about 3 Å of the defect, to 0.05 Å. Modes that it makes degenerate are given as one, at their mean, since the cell's shape and its k-points can split them, and can lower the point group too. Wavenumbers are harmonic unless they're called anharmonic, and are for each element's commonest isotope. Whether a mode shows in infrared absorption or Raman scattering isn't calculated. A light atom's force constants and own wavenumbers are with every other atom held, along its three principal axes, and aren't lines of a spectrum. Its quartiles are those of the wavenumbers among which its kinetic energy along that axis is shared once all atoms move. Inside the host's bands these are rough, since they rest mostly on the perfect crystal's force constants, and are no sharp lines. A small v is a vacancy.", "notes": ["In the search this charge was not stable in r²SCAN, so it may not occur in equilibrium."], "structure_in_r²SCAN": {"shape": "One C lies between the sites, with 3 N at 1.42 to 1.44 Å and 2 Si at 2.18 Å. Of the host's other atoms, these have drawn together: N–Si from 3.11 to 1.97 Å. Of the host's other atoms, these have drawn apart: N–Si from 1.73 to 2.98 Å.", "point_group": "Cs", "atoms_Å": {"C#1": "0.000 0.000 0.000", "N#2": "1.373 0.365 0.000", "N#3": "-0.575 0.203 1.303", "N#4": "-0.578 0.204 -1.302", "Si#5": "1.102 1.024 -1.574", "Si#6": "1.104 1.014 1.580", "Si#7": "4.165 -0.677 0.007"}, "largest_force_left_eV/Å": 0.004}, "electrons_in_r²SCAN": {"net_spin_μB": 1, "moments_in_the_atoms'_spheres_μB": {"C#1": 0.39, "N#2": 0.1}, "least_gap_within_one_spin_at_the_k_point_eV": 2.62, "energies_of_other_net_spins_above_it_unrelaxed_eV": {"3 μB": 5.18}}, "top_of_the_host's_phonon_bands_in_r²SCAN": "1121 cm⁻¹, from the force constants of a perfect cell of 168 sites. Those lack the long-range field of the longest longitudinal optical waves, which may lie higher, or in a gap. Without that field a gap among the optical bands can also close, and a mode in it then isn't listed.", "local_modes": [{"r²SCAN_wavenumber_cm⁻¹": 1230, "degeneracy": 1, "lies": "10% above the host's phonon bands", "shares_of_its_kinetic_energy": {"C#1": 0.65, "N#3": 0.12, "N#4": 0.1, "N#2": 0.04}, "moves_for_a_longest_of_1": {"C#1": "0.06 0.01 -1.00", "N#2": "-0.03 -0.01 0.24", "N#3": "-0.16 0.08 0.36", "N#4": "0.13 -0.07 0.34", "Si#5": "-0.06 -0.04 0.00", "Si#6": "0.06 0.03 -0.01"}, "changes_of_bonds_with_those_moves": {"C#1–N#3": 1.33, "C#1–N#4": -1.25, "C#1–Si#5": -0.8, "C#1–Si#6": 0.72}, "direction_of_C#1's_move": "4° from the c axis", "isotopes_in_r²SCAN": [{"change": "¹³C in place of ¹²C at C#1", "wavenumber_cm⁻¹": 1200, "shift_cm⁻¹": -30.3}], "by_method_cm⁻¹": {"r²SCAN": 1230, "HSE06": 1278, "PBEsol": 1229, "RPBE": 1210}, "methods'_range_as_%_of_their_mean": 5.5}, {"r²SCAN_wavenumber_cm⁻¹": 1218, "degeneracy": 1, "lies": "9% above the host's phonon bands", "shares_of_its_kinetic_energy": {"C#1": 0.62, "N#2": 0.18, "N#4": 0.05, "N#3": 0.04}, "moves_for_a_longest_of_1": {"C#1": "-0.97 -0.21 -0.07", "N#2": "0.49 0.13 0.02", "N#3": "0.22 -0.04 -0.09", "N#4": "0.23 -0.05 0.14", "Si#5": "-0.03 0.04 -0.10", "Si#6": "-0.02 0.03 0.10"}, "changes_of_bonds_with_those_moves": {"C#1–N#2": 1.5, "C#1–N#3": -0.46, "C#1–N#4": -0.65, "C#1–Si#5": 0.62, "C#1–Si#6": 0.72}, "direction_of_C#1's_move": "86° from the c axis", "isotopes_in_r²SCAN": [{"change": "¹³C in place of ¹²C at C#1", "wavenumber_cm⁻¹": 1189, "shift_cm⁻¹": -29.1}, {"change": "¹⁵N in place of ¹⁴N at N#2", "wavenumber_cm⁻¹": 1210, "shift_cm⁻¹": -7.2}], "by_method_cm⁻¹": {"r²SCAN": 1218, "HSE06": 1266, "PBEsol": 1214, "RPBE": 1191}, "methods'_range_as_%_of_their_mean": 6.2}, {"r²SCAN_wavenumber_cm⁻¹": 763, "degeneracy": 1, "lies": "in the gap between the host's phonon bands, from 735 to 854 cm⁻¹, but so near them that the longest longitudinal optical waves, which the cell lacks, may reach it", "shares_of_its_kinetic_energy": {"N#3": 0.23, "N#4": 0.21, "C#1": 0.12, "N#2": 0.06, "Si#5": 0.03, "Si#6": 0.02}, "moves_for_a_longest_of_1": {"C#1": "0.03 -0.78 0.00", "N#2": "-0.26 0.45 0.00", "N#3": "0.03 0.89 -0.45", "N#4": "0.02 0.86 0.45", "Si#5": "0.07 -0.23 0.07", "Si#6": "0.07 -0.20 -0.07"}, "changes_of_bonds_with_those_moves": {"C#1–N#3": -0.18, "C#1–N#4": -0.17, "C#1–Si#5": 0.23, "C#1–Si#6": 0.24}, "isotopes_in_r²SCAN": [{"change": "¹³C in place of ¹²C at C#1", "wavenumber_cm⁻¹": 759, "shift_cm⁻¹": -3.3}], "by_method_cm⁻¹": {"r²SCAN": 763, "HSE06": 772, "PBEsol": 747, "RPBE": 748}, "methods'_range_as_%_of_their_mean": 3.4}], "light_atoms_in_r²SCAN": [{"atom": "C#1", "neighbours_Å": {"N#2": 1.421, "N#3": 1.438, "N#4": 1.439, "Si#5": 2.177, "Si#6": 2.178}, "principal_axes": [{"axis": "-0.01 0.00 1.00", "force_constant_eV/Å²": 49.3, "own_wavenumber_cm⁻¹": 1057, "quartiles_cm⁻¹": [720, 1230, 1230]}, {"axis": "0.97 0.26 0.01", "force_constant_eV/Å²": 46.2, "own_wavenumber_cm⁻¹": 1024, "quartiles_cm⁻¹": [490, 1220, 1220]}, {"axis": "-0.26 0.97 0.00", "force_constant_eV/Å²": 17.0, "own_wavenumber_cm⁻¹": 621, "quartiles_cm⁻¹": [490, 590, 680]}]}], "bonds_by_method_Å": {"mean from C#1 to N#2, N#3 and N#4": {"r²SCAN": 1.433, "HSE06": 1.425, "PBEsol": 1.431, "RPBE": 1.44}}, "host_crystal": {"primitive_cell_Å": ["0.0000 0.0000 -2.9061", "3.8027 -6.5865 0.0000", "-7.6055 0.0000 0.0000"], "supercell_matrices": {"84 sites": [[2, 1, 0], [2, -1, -1], [-2, 0, -1]]}}, "run_times": ["r²SCAN relaxation, force constants and local modes, in VASP, in the small cell (85 atoms): 7,058 s on 16 vCPUs (AMD EPYC).", "HSE06 relaxation and displacements, in VASP, in the small cell (85 atoms): 1,426 s on 32 vCPUs (Intel Xeon).", "PBEsol relaxation and displacements, in VASP, in the small cell (85 atoms): 415 s on 16 vCPUs (AMD EPYC).", "RPBE relaxation and displacements, in VASP, in the small cell (85 atoms): 730 s on 16 vCPUs (AMD EPYC).", "r²SCAN single point at another spin, in VASP, in the small cell (85 atoms): 107 s on 16 vCPUs (AMD EPYC)."]}